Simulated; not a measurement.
{"series": "Local modes of B on a site of Ga paired with another defect, in wurtzite GaN", "what_changes": "the partner, with the pair's charge", "about": "These values are gathered from the members' own records, and the series may have further members that aren't given here. A pair of members is compared in the methods that have both. The methods disagree on it if two put it in opposite orders, each by more than any stated margin, and it's otherwise too close to tell if one is within that margin. Signs are counted likewise. A percentage is null where the mean size is within the margin. Agreement between methods doesn't show that they're right.", "quantities": [{"quantity": "the harmonic wavenumber of the highest local vibrational mode of the defect's light atoms and their neighbours, in cm⁻¹", "methods_and_checks": ["Plane-wave PAW DFT in VASP, by finite displacements, in cells of 64 to 224 sites. Each method relaxes the defect itself, on one fixed lattice. A mode counts as local only outside the host's phonon bands, so a defect with none may still vibrate faster than one whose mode lies in a gap between them. Another method's value is for the mode that is highest in r²SCAN, though it may not be that method's own highest. It's r²SCAN's value times their ratio, which may be from a smaller cell or fewer k-points. A small v is a vacancy. For modes of heavier atoms, r²SCAN passed a check against 45 measured lines in semiconductors, with none in an oxide. It found no mode for one. Its harmonic values of the rest were 2.0% off on average and 9% at worst, and its changes between defects in one host were 8% off, with the right sign in 269 of the 270 that were over 3%. HSE06 was about 2% off, and PBEsol and RPBE 3 to 4% too low."], "members": [{"member": "B_Ga–v_Ga(-1)", "note": "In r²SCAN it lies 9% above the host's phonon bands. The light atom with the largest share is B (50%), which is nearest to N at 1.59 Å and N at 1.64 Å.", "r²SCAN": 805.0, "HSE06": 827.0, "PBEsol": 824.0, "RPBE": 820.0}, {"member": "B_Ga–v_Ga(-2)", "note": "In r²SCAN it lies 9% above the host's phonon bands. The light atom with the largest share is B (48%), which is nearest to N at 1.59 Å and N at 1.65 Å.", "r²SCAN": 806.0, "HSE06": 825.0}, {"member": "B_Ga–v_Ga(-3)", "note": "In r²SCAN it lies 27% above the host's phonon bands. The light atom with the largest share is B (47%), which is nearest to N at 1.51 Å and N at 1.70 Å.", "r²SCAN": 943.0, "HSE06": 953.0, "PBEsol": 930.0, "RPBE": 934.0}, {"member": "B_Ga–v_Ga(0)", "note": "In r²SCAN it lies 8% above the host's phonon bands. The light atom with the largest share is B (50%), which is nearest to N at 1.59 Å and N at 1.65 Å. Its spin is undecided.", "r²SCAN": 803.0, "HSE06": 823.0, "PBEsol": 816.0, "RPBE": 813.0}, {"member": "B_Ga–v_N(+1)", "note": "In r²SCAN it lies 24% above the host's phonon bands. The light atom with the largest share is B (67%), which is nearest to N at 1.53 Å and N at 1.53 Å.", "r²SCAN": 920.0, "HSE06": 940.0, "PBEsol": 927.0, "RPBE": 947.0}, {"member": "B_Ga–v_N(+3)", "note": "In r²SCAN it lies 28% above the host's phonon bands. The light atom with the largest share is B (67%), which is nearest to N at 1.52 Å and N at 1.52 Å.", "r²SCAN": 948.0, "HSE06": 972.0, "PBEsol": 956.0, "RPBE": 975.0}, {"member": "B_Ga–Li_Ga(-1)", "note": "In r²SCAN it lies 5% above the host's phonon bands, but so near them that the longest longitudinal optical waves, which the cell lacks, may reach it. The light atom with the largest share is B (47%), which is nearest to N at 1.60 Å and N at 1.65 Å.", "r²SCAN": 783.0, "HSE06": 806.0}, {"member": "B_Ga–Li_Ga(-2)", "note": "In r²SCAN it lies 16% above the host's phonon bands. The light atom with the largest share is B (50%), which is nearest to N at 1.55 Å and N at 1.69 Å. The defect's other atoms may have a mode that lies higher, and above the bands.", "r²SCAN": 859.0, "HSE06": 873.0, "PBEsol": 850.0, "RPBE": 855.0}, {"member": "B_Ga–Li_i(+1)", "note": "In r²SCAN it lies 16% above the host's phonon bands. The light atom with the largest share is B (63%), which is nearest to N at 1.58 Å and N at 1.67 Å.", "r²SCAN": 864.0, "HSE06": 876.0, "PBEsol": 854.0, "RPBE": 868.0}, {"member": "B_Ga–Be_i(+2)", "note": "In r²SCAN it lies 51% above the host's phonon bands. The light atom with the largest share is B (67%), which is nearest to N at 1.46 Å and N at 1.55 Å.", "r²SCAN": 1122.0, "HSE06": 1140.0, "PBEsol": 1117.0, "RPBE": 1131.0}, {"member": "B_Ga–Be_i(0)", "note": "In r²SCAN it lies 59% above the host's phonon bands. The light atom with the largest share is B (59%), which is nearest to N at 1.43 Å and N at 1.52 Å.", "r²SCAN": 1184.0, "HSE06": 1211.0, "PBEsol": 1172.0, "RPBE": 1180.0}, {"member": "B_Ga–B_Ga(+1)", "note": "In r²SCAN it lies 27% above the host's phonon bands. The light atom with the largest share is B (68%), which is nearest to N at 1.52 Å and N at 1.52 Å.", "r²SCAN": 941.0, "HSE06": 965.0, "PBEsol": 942.0, "RPBE": 961.0}, {"member": "B_Ga–O_N(+1)", "note": "In r²SCAN it lies 25% above the host's phonon bands. The light atom with the largest share is B (68%), which is nearest to N at 1.53 Å and N at 1.53 Å.", "r²SCAN": 929.0, "HSE06": 951.0, "PBEsol": 933.0, "RPBE": 947.0}, {"member": "B_Ga–F_N(+2)", "note": "In r²SCAN it lies 26% above the host's phonon bands. The light atom with the largest share is B (67%), which is nearest to N at 1.52 Å and N at 1.53 Å.", "r²SCAN": 934.0, "HSE06": 956.0, "PBEsol": 940.0, "RPBE": 957.0}, {"member": "B_Ga–F_N(0)", "note": "In r²SCAN it lies 25% above the host's phonon bands. The light atom with the largest share is B (79%), which is nearest to F at 1.44 Å and N at 1.61 Å.", "r²SCAN": 925.0, "HSE06": 967.0, "PBEsol": 905.0, "RPBE": 889.0}, {"member": "B_Ga–F_i(-1)", "note": "In r²SCAN it lies 56% above the host's phonon bands. The light atom with the largest share is B (65%), which is nearest to F at 1.37 Å and N at 1.62 Å.", "r²SCAN": 1161.0, "HSE06": 1187.0, "PBEsol": 1136.0, "RPBE": 1125.0}, {"member": "B_Ga–F_i(0)", "note": "In r²SCAN it lies 46% above the host's phonon bands. The light atom with the largest share is B (67%), which is nearest to F at 1.38 Å and N at 1.62 Å.", "r²SCAN": 1087.0, "HSE06": 1123.0, "PBEsol": 1049.0, "RPBE": 1035.0}, {"member": "B_Ga–Mg_Ga(-1)", "note": "In r²SCAN it lies 8% above the host's phonon bands. The light atom with the largest share is B (50%), which is nearest to N at 1.59 Å and N at 1.67 Å.", "r²SCAN": 804.0, "HSE06": 821.0, "PBEsol": 799.0, "RPBE": 808.0}, {"member": "B_Ga–Mg_Ga(0)", "note": "In r²SCAN it lies 35% above the host's phonon bands. The light atom with the largest share is B (64%), which is nearest to N at 1.49 Å and N at 1.53 Å.", "r²SCAN": 1001.0, "HSE06": 1025.0}, {"member": "Al_Ga–B_Ga(+1)", "note": "In r²SCAN it lies 24% above the host's phonon bands. The light atom with the largest share is B (67%), which is nearest to N at 1.53 Å and N at 1.53 Å.", "r²SCAN": 922.0, "HSE06": 945.0}, {"member": "B_Ga–P_N(0)", "note": "In r²SCAN it lies 13% above the host's phonon bands. The light atom with the largest share is B (68%), which is nearest to N at 1.63 Å and N at 1.64 Å.", "r²SCAN": 838.0, "HSE06": 858.0, "PBEsol": 826.0, "RPBE": 835.0}, {"member": "B_Ga–S_N(+1)", "note": "In r²SCAN it lies 10% above the host's phonon bands. The light atom with the largest share is B (57%), which is nearest to N at 1.59 Å and N at 1.59 Å.", "r²SCAN": 816.0, "HSE06": 836.0, "PBEsol": 813.0, "RPBE": 827.0}, {"member": "B_Ga–Ca_Ga(-1)", "note": "In r²SCAN it lies 46% above the host's phonon bands. The light atom with the largest share is B (62%), which is nearest to N at 1.46 Å and N at 1.56 Å. Its form may be metastable in r²SCAN.", "r²SCAN": 1083.0, "HSE06": 1100.0, "PBEsol": 1053.0}, {"member": "B_Ga–Ca_Ga(0)", "note": "In r²SCAN it lies 52% above the host's phonon bands. The light atom with the largest share is B (61%), which is nearest to N at 1.44 Å and N at 1.54 Å.", "r²SCAN": 1127.0, "HSE06": 1146.0, "PBEsol": 1091.0, "RPBE": 1102.0}, {"member": "B_Ga–Sc_Ga(+1)", "note": "In r²SCAN it lies 35% above the host's phonon bands. The light atom with the largest share is B (66%), which is nearest to N at 1.49 Å and N at 1.53 Å.", "r²SCAN": 1005.0, "HSE06": 1023.0, "PBEsol": 994.0, "RPBE": 1011.0}, {"member": "B_Ga–Sc_Ga(0)", "note": "In r²SCAN it lies 6% above the host's phonon bands. The light atom with the largest share is B (50%), which is nearest to N at 1.61 Å and N at 1.64 Å.", "r²SCAN": 789.0, "HSE06": 806.0, "PBEsol": 781.0, "RPBE": 791.0}, {"member": "B_Ga–Mn_Ga(+1)", "note": "In r²SCAN it lies 3% above the host's phonon bands, but so near them that the longest longitudinal optical waves, which the cell lacks, may reach it. The light atom with the largest share is B (41%), which is nearest to N at 1.65 Å and N at 1.65 Å.", "r²SCAN": 764.0, "HSE06": 780.0, "PBEsol": 755.0, "RPBE": 766.0}, {"member": "B_Ga–Mn_Ga(+2)", "note": "In r²SCAN it lies 25% above the host's phonon bands. The light atom with the largest share is B (67%), which is nearest to N at 1.53 Å and N at 1.53 Å.", "r²SCAN": 926.0, "HSE06": 948.0, "PBEsol": 931.0, "RPBE": 946.0}, {"member": "B_Ga–Mn_Ga(-1)", "note": "In r²SCAN it lies 9% above the host's phonon bands. The light atom with the largest share is B (52%), which is nearest to N at 1.58 Å and N at 1.66 Å.", "r²SCAN": 812.0, "HSE06": 830.0, "PBEsol": 801.0, "RPBE": 815.0}, {"member": "B_Ga–Mn_Ga(0)", "note": "In r²SCAN it lies 5% above the host's phonon bands, but so near them that the longest longitudinal optical waves, which the cell lacks, may reach it. The light atom with the largest share is B (45%), which is nearest to N at 1.62 Å and N at 1.65 Å.", "r²SCAN": 777.0, "HSE06": 796.0, "PBEsol": 767.0, "RPBE": 779.0}, {"member": "B_Ga–Fe_Ga(-1)", "note": "In r²SCAN it lies 9% above the host's phonon bands. The light atom with the largest share is B (53%), which is nearest to N at 1.59 Å and N at 1.67 Å.", "r²SCAN": 810.0, "PBEsol": 801.0, "RPBE": 815.0}, {"member": "B_Ga–Fe_Ga(0)", "note": "In r²SCAN it lies 2% above the host's phonon bands, but so near them that the longest longitudinal optical waves, which the cell lacks, may reach it. The light atom with the largest share is B (37%), which is nearest to N at 1.65 Å and N at 1.66 Å.", "r²SCAN": 760.0, "HSE06": 778.0, "PBEsol": 746.0, "RPBE": 757.0}, {"member": "B_Ga–Zn_Ga(-1)", "note": "In r²SCAN it lies 7% above the host's phonon bands. The light atom with the largest share is B (49%), which is nearest to N at 1.60 Å and N at 1.67 Å.", "r²SCAN": 796.0, "HSE06": 814.0, "PBEsol": 787.0, "RPBE": 800.0}, {"member": "B_Ga–Ga_i(+1)", "note": "In r²SCAN it lies 143% above the host's phonon bands. The light atom with the largest share is B (62%), which is nearest to N at 1.27 Å and Ga at 1.93 Å. Its name may not fit its structure.", "r²SCAN": 1804.0, "HSE06": 1835.0, "PBEsol": 1745.0, "RPBE": 1750.0}, {"member": "B_Ga–Ga_i(0)", "note": "In r²SCAN it lies 111% above the host's phonon bands. The light atom with the largest share is B (58%), which is nearest to N at 1.32 Å and Ga at 1.99 Å. Its name may not fit its structure.", "r²SCAN": 1563.0, "HSE06": 1593.0, "PBEsol": 1524.0, "RPBE": 1531.0}, {"member": "As_N–B_Ga(+1)", "note": "In r²SCAN it lies 10% above the host's phonon bands. The light atom with the largest share is B (56%), which is nearest to N at 1.57 Å and N at 1.58 Å.", "r²SCAN": 816.0, "HSE06": 857.0, "PBEsol": 814.0, "RPBE": 830.0}, {"member": "As_N–B_Ga(+2)", "note": "In r²SCAN it lies 24% above the host's phonon bands. The light atom with the largest share is B (63%), which is nearest to N at 1.53 Å and N at 1.54 Å.", "r²SCAN": 922.0, "HSE06": 950.0, "PBEsol": 925.0, "RPBE": 942.0}, {"member": "As_N–B_Ga(+4)", "note": "In r²SCAN it lies 56% above the host's phonon bands. The light atom with the largest share is B (66%), which is nearest to N at 1.44 Å and N at 1.47 Å.", "r²SCAN": 1156.0, "HSE06": 1176.0, "PBEsol": 1159.0, "RPBE": 1173.0}, {"member": "As_N–B_Ga(0)", "note": "In r²SCAN it lies 13% above the host's phonon bands. The light atom with the largest share is B (67%), which is nearest to N at 1.63 Å and N at 1.63 Å.", "r²SCAN": 837.0, "HSE06": 856.0, "PBEsol": 820.0, "RPBE": 828.0}, {"member": "B_Ga–Cd_Ga(-1)", "note": "In r²SCAN it lies 13% above the host's phonon bands. The light atom with the largest share is B (52%), which is nearest to N at 1.57 Å and N at 1.65 Å.", "r²SCAN": 836.0, "HSE06": 851.0, "PBEsol": 828.0, "RPBE": 842.0}, {"member": "B_Ga–In_Ga(+1)", "note": "In r²SCAN it lies 31% above the host's phonon bands. The light atom with the largest share is B (66%), which is nearest to N at 1.51 Å and N at 1.52 Å.", "r²SCAN": 972.0, "HSE06": 994.0}, {"member": "B_Ga–In_Ga(0)", "note": "In r²SCAN it lies 5% above the host's phonon bands, but so near them that the longest longitudinal optical waves, which the cell lacks, may reach it. The light atom with the largest share is B (49%), which is nearest to N at 1.62 Å and N at 1.64 Å.", "r²SCAN": 783.0, "HSE06": 800.0, "PBEsol": 775.0, "RPBE": 785.0}, {"member": "B_Ga–Sn_Ga(+1)", "note": "In r²SCAN it lies 5% above the host's phonon bands, but so near them that the longest longitudinal optical waves, which the cell lacks, may reach it. The light atom with the largest share is B (46%), which is nearest to N at 1.63 Å and N at 1.65 Å.", "r²SCAN": 777.0, "HSE06": 794.0, "PBEsol": 769.0, "RPBE": 779.0}], "agreement": {"margin": 10.0, "all methods": {"on_each_member's_sign": {"agree": 43, "disagree": 0}, "on_each_pair's_order": {"agree": 803, "disagree": 11, "too_close_to_tell": 84}}, "HSE06 against r²SCAN": {"on_each_member's_sign": {"agree": 42, "disagree": 0}, "on_each_pair's_order": {"agree": 787, "disagree": 1, "too_close_to_tell": 73}, "mean_difference": 21.6, "mean_absolute_difference_as_percent_of_the_mean_size": 2.3, "mean_absolute_difference_in_changes_between_members_as_percent_of_their_mean_size": 3.5}, "PBEsol against r²SCAN": {"on_each_member's_sign": {"agree": 38, "disagree": 0}, "on_each_pair's_order": {"agree": 638, "disagree": 1, "too_close_to_tell": 64}, "mean_difference": -9.76, "mean_absolute_difference_as_percent_of_the_mean_size": 1.4, "mean_absolute_difference_in_changes_between_members_as_percent_of_their_mean_size": 8.0}, "RPBE against r²SCAN": {"on_each_member's_sign": {"agree": 37, "disagree": 0}, "on_each_pair's_order": {"agree": 604, "disagree": 3, "too_close_to_tell": 59}, "mean_difference": 0.162, "mean_absolute_difference_as_percent_of_the_mean_size": 1.5, "mean_absolute_difference_in_changes_between_members_as_percent_of_their_mean_size": 10.4}}}]}